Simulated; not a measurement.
{"formula": "Pt6Ge5", "space_group": "P2_1/m", "property": "orbital make-up of the electronic states", "method": {"name": "r²SCAN, with Löwdin's projections of the states", "program": "our DFT code", "known_error": "In our tests on 61 crystals, our DFT code and VASP agreed within 0.05 eV on a centre and 1 point on a share nine times in ten, but another choice of orbitals often changes a share by 10 to 60% of itself, and typically moves a centre by 0.1 eV, or by 0.3 for an early metal's d and 0.7 for a metal's p."}, "notes": ["Our DFT code projects the states on free atoms' orbitals, made orthogonal by Löwdin's method, and our own script averages over energy, so counts and shares are approximate.", "A shell's centre is the mean energy of the middle 80% of its filled states, over all its element's atoms, and its marks are the means around their 10% and 90% points. Its count includes its share of the bonds, so a formally empty shell has one too.", "Energies are from the Fermi level, and states are counted down to −12 eV, or −17 for Ge 4s and Ge 4p. A shell may have gaps between its marks, so its centre is a mean and needn't be a level. Weight in a distant band can pull a mark far out, and the centre too.", "Densities of states are of both spins, and are converged to about 5%, except beside narrow peaks and in dips. Those at the Fermi level are averaged over about 0.1 eV, so beside a steep edge they take in its tail.", "The rest of the states lies in shells that aren't named, such as most elements' outer s, or in no orbital, as between the atoms. Most metals' empty p shells aren't projected on, so their neighbours' counts and shares take in part of that weight.", "These states are calculated without spin–orbit coupling, which would split Pt 5d."], "values": {"filled_shells": {"Pt 5d": {"electrons_per_atom": 9.0, "centre_eV": -3.95, "lower_mark_eV": -6.3, "upper_mark_eV": -1.9}, "Ge 4s": {"electrons_per_atom": 1.5, "centre_eV": -9.45, "lower_mark_eV": -11.6, "upper_mark_eV": -2.8}, "Ge 4p": {"electrons_per_atom": 2.7, "centre_eV": -4.55, "lower_mark_eV": -7.9, "upper_mark_eV": -1.0}}, "states_at_the_fermi_level_per_eV_per_atom": 0.18, "mean_states_per_eV_per_atom_in_ranges_from_the_fermi_level": {"−1.5 to 0 eV": 0.38, "−0.3 to 0 eV": 0.25, "0 to 0.3 eV": 0.14, "0 to 1.5 eV": 0.29}, "shares_at_the_fermi_level_percent": {"Ge 4p": 42, "Pt 5d": 38, "Ge 4s": 9, "the rest": 11}, "states_at_the_fermi_level_per_eV_per_atom_of_its_element": {"Pt 5d": 0.13, "Ge 4s": 0.038, "Ge 4p": 0.17}}, "structure": {"cell": {"a": 6.311, "b": 3.662, "c": 15.807, "beta": 93.79}, "sites": [["Pt", "2e", 0.0078, 0.25, 0.2795], ["Pt", "2e", 0.1954, 0.25, 0.9985], ["Pt", "2e", 0.2816, 0.25, 0.8223], ["Pt", "2e", 0.3502, 0.25, 0.1751], ["Pt", "2e", 0.5264, 0.25, 0.5746], ["Pt", "2e", 0.8443, 0.25, 0.4461], ["Ge", "2e", 0.2214, 0.25, 0.431], ["Ge", "2e", 0.2305, 0.25, 0.6661], ["Ge", "2e", 0.5721, 0.25, 0.9342], ["Ge", "2e", 0.6923, 0.25, 0.7213], ["Ge", "2e", 0.9426, 0.25, 0.1178]], "relaxed_in": "r²SCAN", "starting_structure": "a guess, made by putting other elements into another crystal's structure, and relaxing or resizing it with learned potentials"}, "ground_state": {"method": "r²SCAN", "program": "our DFT code", "energy_above_hull_meV_per_atom": 5, "magnetic_order": "none"}, "notes_on_the_results": {"notes": ["Within 1.5 eV of the Fermi level the density of states, per eV and atom and averaged over about 0.1 eV, is highest (0.56) at −1.20 eV. Within 1.5 eV of the Fermi level it is lowest (0.14) at +0.20 eV."]}, "run_times": {"this_property": ["Our DFT code, r²SCAN single point with density of states (22 atoms, 180 k-points, 990-point k-mesh for the density of states): 2.1 min on 16 vCPUs (AMD EPYC)."]}}